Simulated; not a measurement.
{"formula": "Ba(AsF3)(AsF6)2", "space_group": "P2_12_12_1", "property": "orbital make-up of the electronic states", "method": {"name": "r²SCAN, with Löwdin's projections of the states", "program": "our DFT code", "known_error": "In our tests on 61 crystals, our DFT code and VASP agreed within 0.05 eV on a centre and 1 point on a share nine times in ten, but another choice of orbitals often changes a share by 10 to 60% of itself, and typically moves a centre by 0.1 eV, or by 0.3 for an early metal's d and 0.7 for a metal's p."}, "notes": ["Our DFT code projects the states on free atoms' orbitals, made orthogonal by Löwdin's method, and our own script averages over energy, so counts and shares are approximate.", "A shell's centre is the mean energy of the middle 80% of its filled states, over all its element's atoms, and its marks are the means around their 10% and 90% points. Its count includes its share of the bonds, so a formally empty shell has one too.", "What a shell has below the lowest energy that is counted, as in the 2s bands of N, O and F, is left out, so its count can be short.", "Energies are from the valence-band top, and states are counted down to −12 eV, or −17 for Ba 5p and As 4s. A shell may have gaps between its marks, so its centre is a mean and needn't be a level. Weight in a distant band can pull a mark far out, and the centre too.", "The shares of the highest filled and the lowest empty state are means over any states that are degenerate with them. Those within 0.3 eV can differ, since a flatter band nearby can outweigh that state.", "The rest of the states lies in shells that aren't named, such as most elements' outer s, or in no orbital, as between the atoms. Most metals' empty p shells aren't projected on, so their neighbours' counts and shares take in part of that weight.", "The empty d shell of Ba is projected on for the shares, and not for the counts.", "The d shell of Ba is wide enough to take in part of the neighbours' states, so its weight in the filled states can be too high.", "These states are calculated without spin–orbit coupling, which would split Ba 5p.", "The remaining notes are on the crystal's structure and ground state.", "The gap of a halide in r²SCAN is typically 25 to 35% too narrow, by our tests."], "caution": "The crystal's structure or ground state is in some doubt; see the notes after the results.", "values": {"filled_shells": {"Ba 5p": {"electrons_per_atom": 6.0, "centre_eV": -9.36, "lower_mark_eV": -9.8, "upper_mark_eV": -7.8}, "As 4s": {"electrons_per_atom": 0.9, "centre_eV": -7.28, "lower_mark_eV": -9.6, "upper_mark_eV": -0.1}, "As 4p": {"electrons_per_atom": 1.0, "centre_eV": -4.57, "lower_mark_eV": -5.5, "upper_mark_eV": -0.8}, "F 2p": {"electrons_per_atom": 5.6, "centre_eV": -2.56, "lower_mark_eV": -5.5, "upper_mark_eV": -1.1}}, "shares_within_0.3_eV_of_the_valence_band_top_percent": {"F 2p": 52, "As 4s": 27, "As 4p": 18, "Ba 5d": 1, "the rest": 2}, "shares_within_0.3_eV_of_the_conduction_band_bottom_percent": {"As 4s": 40, "F 2p": 35, "As 4p": 8, "Ba 5d": 3, "the rest": 13}, "shares_of_the_highest_filled_state_percent": {"F 2p": 52, "As 4s": 27, "As 4p": 18, "Ba 5d": 1, "the rest": 2}, "shares_of_the_lowest_empty_state_percent": {"As 4s": 39, "F 2p": 34, "Ba 5d": 2, "the rest": 25}}, "structure": {"cell": {"a": 11.075, "b": 10.444, "c": 10.471}, "sites": [["Ba", "4a", 0.1056, 0.2658, 0.3724], ["As", "4a", 0.022, 0.717, 0.7313], ["As", "4a", 0.1598, 0.0007, 0.0832], ["As", "4a", 0.1646, 0.4598, 0.0758], ["F", "4a", 0.0134, 0.5534, 0.7338], ["F", "4a", 0.0344, 0.9382, 0.0014], ["F", "4a", 0.0522, 0.5781, 0.0663], ["F", "4a", 0.0776, 0.2344, 0.6395], ["F", "4a", 0.0604, 0.0809, 0.1871], ["F", "4a", 0.0561, 0.348, 0.1252], ["F", "4a", 0.1604, 0.1288, 0.9809], ["F", "4a", 0.1412, 0.4201, 0.9198], ["F", "4a", 0.148, 0.7229, 0.8343], ["F", "4a", 0.2225, 0.6549, 0.5898], ["F", "4a", 0.2209, 0.9401, 0.6705], ["F", "4a", 0.1493, 0.8655, 0.1802], ["F", "4a", 0.1842, 0.4959, 0.2372], ["F", "4a", 0.2285, 0.425, 0.534], ["F", "4a", 0.2416, 0.0816, 0.4816]], "relaxed_in": "r²SCAN", "starting_structure": "a guess, made by putting other elements into another crystal's structure, and relaxing or resizing it with learned potentials"}, "ground_state": {"method": "r²SCAN", "program": "our DFT code", "energy_above_hull_meV_per_atom": 0, "magnetic_order": "none"}, "notes_on_the_results": {"notes": ["The highest energy at which Ba 5p holds most of the states is −9.37 eV, and the next band begins 0.20 eV above that.", "The remaining notes are on the crystal's structure and ground state.", "The crystal's relaxation moved far from the starting structure."]}, "run_times": {"this_property": ["Our DFT code, r²SCAN single point with density of states, 2 runs (76 atoms, 3×3×3 k-mesh, 180-point k-mesh for the density of states): 13 to 16 min each on 16 vCPUs.", "Of these, the runs added for the analysis of the shells (methods run: r²SCAN) used 3.4 vCPU-hours.", "Of these, the runs added for the analysis of the band edges (methods run: r²SCAN) used 4.2 vCPU-hours.", "A calculation may also rest on runs that weren't added for it."]}}